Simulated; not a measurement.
{"formula": "La2Pt2Ge", "space_group": "Immm", "property": "orbital make-up of the electronic states", "method": {"name": "r²SCAN, with Löwdin's projections of the states", "program": "our DFT code", "known_error": "In our tests on 61 crystals, our DFT code and VASP agreed within 0.05 eV on a centre and 1 point on a share nine times in ten, but another choice of orbitals often changes a share by 10 to 60% of itself, and typically moves a centre by 0.1 eV, or by 0.3 for an early metal's d and 0.7 for a metal's p."}, "notes": ["Our DFT code projects the states on free atoms' orbitals, made orthogonal by Löwdin's method, and our own script averages over energy, so counts and shares are approximate.", "A shell's centre is the mean energy of the middle 80% of its filled states, over all its element's atoms, and its marks are the means around their 10% and 90% points. Its count includes its share of the bonds, so a formally empty shell has one too.", "Energies are from the Fermi level, and states are counted down to −12 eV, or −17 for La 5d, Ge 4s and Ge 4p. A shell may have gaps between its marks, so its centre is a mean and needn't be a level. Weight in a distant band can pull a mark far out, and the centre too.", "Densities of states are of both spins, and are converged to about 5%, except beside narrow peaks and in dips. Those at the Fermi level are averaged over about 0.1 eV, so beside a steep edge they take in its tail.", "The rest of the states lies in shells that aren't named, such as most elements' outer s, or in no orbital, as between the atoms. Most metals' empty p shells aren't projected on, so their neighbours' counts and shares take in part of that weight.", "The d shell of La is wide enough to take in part of the neighbours' states, so its weight in the filled states and at the Fermi level can be too high.", "The f shell of La is empty in the free atom, so its count is mixed in from other states, and its weight in the filled states and at the Fermi level depends much on the projection.", "These states are calculated without spin–orbit coupling, which would split Pt 5d."], "structure": {"cell": {"a": 4.59, "b": 5.697, "c": 8.698}, "sites": [["La", "4i", 0, 0, 0.3005], ["Pt", "4g", 0, 0.2606, 0], ["Ge", "2b", 0, 0.5, 0.5]], "relaxed_in": "r²SCAN", "starting_structure": "a guess, made by putting other elements into a known structure and scaling its cell"}, "values": {"filled_shells": {"La 5d": {"electrons_per_atom": 2.1, "centre_eV": -2.91, "lower_mark_eV": -6.2, "upper_mark_eV": -0.5}, "La 4f": {"electrons_per_atom": 0.2, "centre_eV": -2.3, "lower_mark_eV": -4.6, "upper_mark_eV": -0.4}, "Pt 5d": {"electrons_per_atom": 8.9, "centre_eV": -3.72, "lower_mark_eV": -5.0, "upper_mark_eV": -2.1}, "Ge 4s": {"electrons_per_atom": 1.4, "centre_eV": -8.64, "lower_mark_eV": -9.5, "upper_mark_eV": -3.0}, "Ge 4p": {"electrons_per_atom": 2.9, "centre_eV": -2.69, "lower_mark_eV": -5.5, "upper_mark_eV": -0.6}}, "states_at_the_fermi_level_per_eV_per_atom": 0.29, "mean_states_per_eV_per_atom_in_ranges_from_the_fermi_level": {"−1.5 to 0 eV": 0.54, "−0.3 to 0 eV": 0.23, "0 to 0.3 eV": 0.67, "0 to 1.5 eV": 0.82}, "shares_at_the_fermi_level_percent": {"La 5d": 56, "Pt 5d": 13, "Ge 4p": 12, "La 4f": 7, "Ge 4s": 1, "the rest": 11}, "states_at_the_fermi_level_per_eV_per_atom_of_its_element": {"La 5d": 0.41, "La 4f": 0.052, "Pt 5d": 0.094, "Ge 4s": 0.02, "Ge 4p": 0.18}}, "ground_state": {"method": "r²SCAN", "program": "our DFT code", "energy_above_hull_meV_per_atom": 101, "magnetic_order": "none"}, "notes_on_the_results": {"notes": ["Within 1.5 eV of the Fermi level the density of states, per eV and atom and averaged over about 0.1 eV, is highest (1.07) at +1.25 eV. Within 1.5 eV of the Fermi level it is lowest (0.23) at −0.20 eV."]}, "run_times": {"this_property": ["Our DFT code, r²SCAN single point with density of states (5 atoms, 9×9×9 k-mesh, 16×16×16 k-mesh for the density of states): 19 s on 16 vCPUs (AMD EPYC)."]}}